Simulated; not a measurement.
{"property": "segregation of a dopant, solute or vacancy to a planar fault", "host": "GaSb", "host_structure": "zinc-blende", "fault": "antiphase boundary on (1 1 0)", "guest": "C on a site of Sb, at a charge of −1", "series": ["Guests on sites of Sb at the antiphase boundary on (1 1 0) in zinc-blende GaSb"], "definition": "A segregation energy is that of the cell with the guest at a site, less that with it at the reference, 7.6 Å from the fault's middle. A negative one means that the fault binds the guest. The two elements change places across the boundary, so that as built like atoms bond, as many of each. The cell has a uniform background of opposite charge, and no free carriers. The record is for this charge alone, which needn't be the stable one.", "method": "r²SCAN in VASP 6.6.1, with plane waves and PAW, in a fixed periodic cell of 128 sites, in which the faults lie 17 Å apart and the guest 10.6 Å from its images. The learned potential PET-MAD, which knows no charge, relaxed 16 starts, with the guest or its neighbours pushed off each site. r²SCAN relaxed every atom, from each ideal site, shaken and without symmetry. It took the PAW files Sb_GW, Ga and C, and our own optimiser moved the atoms. Any Bader charges are critic2's, on VASP's grid, and any moments are within the PAW spheres. The plane waves had a cutoff of 500 eV, with Gaussian smearing of 0.01 eV, and energies are taken to zero width. The k-mesh was 2×2×1, shifted off Γ. Each final structure was run with and without spin, unless it had closed shells and a gap of over 0.4 eV, and the lower state kept. HSE06 and PBEsol repeated the main sites as single points on r²SCAN's structures, at 500 and 500 eV. The structures were scaled by 0.999 for PBEsol, which brings the pure host to that functional's own volume. HSE06 began from r²SCAN's spin, at the one k-point (¼, ¼, ¼) and with a coarser grid for the orbitals, and its energies add r²SCAN's change from those to its own mesh and grid. There is no spin–orbit coupling, and no vibration or temperature. Neighbours are listed out to 3.24 Å, or to 1.22 times the nearest one's distance if that is more. The clean fault's and the perfect crystal's values are from smaller cells, with their own meshes and cutoffs. VASP's warning BRMIX is harmless where it comes from starting a charged cell with neutral atoms' densities.", "known_errors": "No segregation energy has been checked against a measurement. Wider or longer cells moved ten guests' energies by 0.003 eV (3%) on average, and at most by 0.019. A search with about three times the starts, and harder shakes, changed one of 32 cases drawn at random by over 0.01 eV: an interstitial H, by 0.08. None of those guests had a lone pair. Any checks and tests that are quoted were made in another program, our DFT code, on like cells. On 33 cases in semiconductors, the two programs' segregation energies differed on average by 0.005 eV (2%) in r²SCAN and 0.004 (2%) in HSE06, and at most by 0.04 of 1.5 eV.", "segregation_energy_on_the_site_nearest_the_fault's_middle_eV": {"r2SCAN": 0.201, "HSE06": 0.194, "PBEsol": 0.173}, "agreement": "The methods agree on the sign. They span 0.028, or 15% of their mean size.", "lowest_site_near_the_fault": {"height_ang": -3.25, "segregation_energy_eV": {"r2SCAN": -0.006, "HSE06": -0.011, "PBEsol": -0.012}}, "sites": [{"height_ang": -1.17, "segregation_energy_eV": {"r2SCAN": 0.201, "HSE06": 0.194, "PBEsol": 0.173}, "r2SCAN": {"without_the_guest": {"neighbours_ang": "3 Ga at 2.671, 1 Sb at 2.836"}, "neighbours_ang": "1 Ga at 2.073, 2 Ga at 2.091, 1 Sb at 2.274", "move_off_the_site_ang": 0.08, "bader_charge_e": -1.2, "gap_on_a_mesh_that_misses_the_band_edges_eV": 1.03}}, {"height_ang": -3.25, "segregation_energy_eV": {"r2SCAN": -0.006, "HSE06": -0.011, "PBEsol": -0.012}, "r2SCAN": {"without_the_guest": {"neighbours_ang": "3 Ga at 2.652, 1 Ga at 2.670"}, "neighbours_ang": "1 Ga at 2.061, 2 Ga at 2.074, 1 Ga at 2.079", "move_off_the_site_ang": 0.02, "bader_charge_e": -1.2, "gap_on_a_mesh_that_misses_the_band_edges_eV": 1.06}}, {"height_ang": -5.43, "segregation_energy_eV": {"r2SCAN": -0.002}, "r2SCAN": {"without_the_guest": {"neighbours_ang": "4 Ga at 2.656"}, "neighbours_ang": "2 Ga at 2.071, 2 Ga at 2.080", "move_off_the_site_ang": 0.03, "bader_charge_e": -1.2, "gap_on_a_mesh_that_misses_the_band_edges_eV": 1.08}}, {"height_ang": -7.6, "role": "the reference", "stands_at_eV": 0.0, "r2SCAN": {"without_the_guest": {"neighbours_ang": "4 Ga at 2.655"}, "neighbours_ang": "2 Ga at 2.070, 2 Ga at 2.080", "move_off_the_site_ang": 0.03, "bader_charge_e": -1.2, "gap_on_a_mesh_that_misses_the_band_edges_eV": 1.1}}], "clean_fault_r2SCAN": {"energy_mJ_per_m2": 201, "expansion_along_the_normal_ang": 0.016, "volume_for_each_site_ang3": 28.86}, "perfect_crystal_r2SCAN": {"space_group": "F-43m (216)", "unstrained_cell_to_which_the_indices_refer": {"a_ang": 6.133, "b_ang": 6.133, "c_ang": 6.133, "alpha": 90.0, "beta": 90.0, "gamma": 90.0}, "bulk_modulus_at_fixed_shape_and_sites_GPa": 54, "unstrained_gap_on_its_own_denser_mesh_eV": 0.44}, "structures_r2SCAN": {"about": "The atoms are those nearest the guest, in Å from it, with z along the fault's normal.", "cell_ang": [[8.673, -6.133, 0.0], [8.673, 6.133, 0.0], [0.0, 0.0, 34.724]], "at_a_height_of_-1.17_ang": ["C 0.000 0.000 0.000", "Ga 0.000 1.227 -1.670", "Ga 1.673 -1.249 0.125", "Ga -1.673 -1.250 0.125", "Sb 0.000 1.311 1.858", "Ga 2.062 -2.883 1.971", "Ga -2.062 -2.883 1.971", "Sb 0.000 0.013 -4.123", "Sb 2.118 -2.937 -2.016", "Sb -2.118 -2.937 -2.017", "Sb 2.091 2.986 -2.047", "Sb -2.091 2.986 -2.047", "Ga 0.000 -0.070 4.195", "Ga -2.127 3.018 1.996", "Sb 4.198 -0.076 -0.037", "Ga 2.128 3.018 1.996", "Sb -4.197 -0.076 -0.037"], "at_the_reference": ["C 0.000 0.000 0.000", "Ga 0.000 1.208 -1.680", "Ga -0.001 1.202 1.686", "Ga -1.701 -1.195 0.001", "Ga 1.702 -1.196 0.002", "Sb 0.000 -0.003 -4.146", "Sb 0.000 0.015 4.157", "Sb -2.096 2.949 2.080", "Sb -2.096 2.952 -2.074", "Sb 2.096 2.952 -2.074", "Sb 2.097 2.949 2.080", "Sb 2.107 -2.975 -2.048", "Sb -2.107 -2.975 -2.048", "Sb -2.107 -2.977 2.053", "Sb 2.108 -2.977 2.053", "Sb 4.210 -0.029 -0.001", "Sb -4.210 -0.028 -0.001"]}, "run_times": ["r²SCAN relaxation of the perfect crystal, in VASP (2 atoms): 129 s on 16 vCPUs (AMD EPYC).", "a search of a boundary's structures on the learned potential PET-MAD (32 atoms): 47 s on 16 vCPUs (AMD EPYC).", "r²SCAN relaxation of a fault, with single points of it and of the perfect crystal, in VASP (32 atoms): 2,581 s on 32 vCPUs (AMD EPYC).", "a search of a guest's sites and forms on the learned potential PET-MAD (128 atoms): 75 s on 16 vCPUs (AMD EPYC).", "r²SCAN runs of the wide cell without a guest, in VASP, 2 runs (128 atoms): 563 to 2,312 s each on 32 vCPUs (AMD EPYC).", "r²SCAN relaxation and single point of a guest at one site, in VASP, 4 runs (128 atoms): 1,986 to 3,976 s each on 32 vCPUs (AMD EPYC, Intel Xeon).", "HSE06 single points on r²SCAN's structures, in VASP, 3 runs (128 atoms): 1,446 to 1,891 s each on 32 vCPUs (AMD EPYC, Intel Xeon).", "PBEsol search for the perfect crystal's volume, in VASP (2 atoms): 32 s on 16 vCPUs (AMD EPYC).", "PBEsol single points on r²SCAN's structures, in VASP, 3 runs (128 atoms): 317 to 541 s each on 32 vCPUs (AMD EPYC, Intel Xeon)."]}